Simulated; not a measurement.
{"series": "Adsorption of compounds of Zr on amorphous HfO₂ with 6.7 OH per nm²", "what_changes": "the ligands", "about": "These values are gathered from the members' own records, and the series may have further members that aren't given here. A pair of members is compared in the methods that have both. The methods disagree on it if two put it in opposite orders, each by more than any stated margin, and it's otherwise too close to tell if one is within that margin. Signs are counted likewise. A percentage is null where the mean size is within the margin. Agreement between methods doesn't show that they're right.", "quantities": [{"quantity": "adsorption energy, in eV", "methods_and_checks": ["Plane-wave PAW DFT, with one adsorbate in a periodic slab's cell. A learned potential proposed the poses, r²SCAN+rVV10 relaxed the best, and the other functionals took its lowest structure, which they relaxed again on metals and left as it was elsewhere, so another form may be lower in them. Each value is for the lowest structure found in which the adsorbate stays whole, counted from the clean slab and the free adsorbate, and is negative for binding. A member that reacted in every start, or in effect in its lowest structure, is missing. Reactions weren't searched for and no barrier was calculated, so a member with no remark on a lower product may be only metastable too. Members can also differ in their cell, as each one's coverage shows, and unlike surfaces in their slab's thickness and in how fully they're ended."], "members": [{"member": "ZrCl4", "note": "0.8 per nm²; Zr bonded to the surface's O at 1.94 Å, hydrogen-bonded, with 1 O–H bond of the slab opened, reaching below the outermost atoms; its class is unchecked against measurements", "r²SCAN+rVV10": -2.75, "rev-vdW-DF2": -2.25, "RPBE-D3": -1.97, "HSE06-D3": -2.93, "ωB97M-V": -2.86}, {"member": "Zr(NMe2)4", "note": "0.8 per nm²; Zr bonded to the surface's O at 2.17 Å, hydrogen-bonded, with 1 Hf–O bond of the slab opened; the search also met a lower product of a reaction, at -2.98 eV in r²SCAN+rVV10; its class is unchecked against measurements", "r²SCAN+rVV10": -2.2, "rev-vdW-DF2": -1.86, "RPBE-D3": -1.86, "HSE06-D3": -2.2, "ωB97M-V": -2.25}, {"member": "ZrCp(NMe2)3", "note": "0.8 per nm²; Zr bonded to the surface's O at 2.14 Å, with 1 Hf–O bond of the slab opened; its class is unchecked against measurements", "r²SCAN+rVV10": -1.68, "rev-vdW-DF2": -1.37, "RPBE-D3": -1.36, "HSE06-D3": -1.65, "ωB97M-V": -1.76}], "agreement": {"margin": 0.05, "all methods": {"on_each_member's_sign": {"agree": 3, "disagree": 0}, "on_each_pair's_order": {"agree": 3, "disagree": 0}}, "rev-vdW-DF2 against r²SCAN+rVV10": {"on_each_member's_sign": {"agree": 3, "disagree": 0}, "on_each_pair's_order": {"agree": 3, "disagree": 0}, "mean_difference": 0.383, "mean_absolute_difference_as_percent_of_the_mean_size": 17.3, "mean_absolute_difference_in_changes_between_members_as_percent_of_their_mean_size": 17.8}, "RPBE-D3 against r²SCAN+rVV10": {"on_each_member's_sign": {"agree": 3, "disagree": 0}, "on_each_pair's_order": {"agree": 3, "disagree": 0}, "mean_difference": 0.48, "mean_absolute_difference_as_percent_of_the_mean_size": 21.7, "mean_absolute_difference_in_changes_between_members_as_percent_of_their_mean_size": 43.0}, "HSE06-D3 against r²SCAN+rVV10": {"on_each_member's_sign": {"agree": 3, "disagree": 0}, "on_each_pair's_order": {"agree": 3, "disagree": 0}, "mean_difference": -0.05, "mean_absolute_difference_as_percent_of_the_mean_size": 3.2, "mean_absolute_difference_in_changes_between_members_as_percent_of_their_mean_size": 19.6}, "ωB97M-V against r²SCAN+rVV10": {"on_each_member's_sign": {"agree": 3, "disagree": 0}, "on_each_pair's_order": {"agree": 3, "disagree": 0}, "mean_difference": -0.08, "mean_absolute_difference_as_percent_of_the_mean_size": 3.6, "mean_absolute_difference_in_changes_between_members_as_percent_of_their_mean_size": 5.6}}}]}